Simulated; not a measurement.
{"what": "One Ar atom of 50 eV hits fluorinated monoclinic HfO₂(-111), with 18.3 F per nm², at 75° from the normal, as an ion from a plasma would", "aimed_at": "point 1 of an evenly scattered sequence, travelling at 198° from the x axis", "series": "Other records change one of the energy, the projectile, the angle, the aim and the surface.", "method": "Born–Oppenheimer dynamics on r²SCAN forces from plane-wave PAW DFT in VASP, at a cutoff of 400 eV, with the PAW files F_GW_new, Hf_sv_GW, O_GW_new and Ar_GW, the Γ point, Gaussian smearing of 0.08 eV and no dipole correction. Our script moved the atoms by velocity Verlet, with a varying time step. The slab was relaxed in r²SCAN, to forces of 0.04 eV/Å, and starts at rest, with no thermal or zero-point motion. The Ar arrives as a neutral atom with 50 eV far from the surface, and stands for an ion that has been neutralised on its way in. The atoms at the slab's back are on weak springs, with friction and a mass of at least 16 daltons, so that they take up the shock as a deep solid would. Atoms over 4.6 Å to the side of the first contact have a weaker friction, which takes up what would have spread sideways, unless the projectile has touched them or they're off their sites. Spin-polarised states are tried as atoms come loose. They're also tried every 70 steps while a bond is broken. From 78 fs on, up to 32 more trials come every four steps while a recoil of B, C, N, O, S, Se, Mo or W that has been torn from its bonds has no moment, or has come back with a high spin (when a lower one is tried), and up to 20 of them every ten steps while a bond is broken and there's no spin. A torn recoil counts as loose. If a trial's state is lower, and the atom or group that gains the moment is loose, that gets the difference back as motion, having been pulled back by too high a state. Otherwise the difference is lost. Whatever comes clear of the slab is taken out of the cell, and its energy is corrected for the rest of its way by calculating it and the slab apart. The run ends 60 fs after the last atom had 1 eV or was on its way out, or at a limit of time or steps. It goes on for up to 510 fs after the hardest collision while a halogen, or a projectile heavier than He, is driven in and most of the energy is potential, since it may then rebound. If a bond has changed, an atom other than H is over 2 Å from its place, or the slab has gained or lost an atom, it's then relaxed with its back held, which is a sudden quench.", "surface": "The slab was cut from the bulk crystal, with 3 trilayers, of which the lowest is held. Some of the top layer's O were each exchanged for two F, at places that were sought with the learned potential PET-MAD and ranked in r²SCAN+rVV10. That layer is an oxyfluoride, with about a quarter of the F below the surface. Its back has the same ending, which is held too. The cell is Hf₃₆O₄₈F₄₈, over 131 Å², and 10.8 Å thick. Here only 45 atoms count as its back, and the rest are free.", "known_errors": "This is one trajectory, and no yield or mean. The first collision changes smoothly with the aim and the energy, but what leaves and what damage stays can change wholly with a shift of a few tenths of an Å, as a real surface's vibrations would bring. The surface is undamaged, where one under a plasma is soon disordered. The electrons stay in their ground state, so an ion's neutralisation energy and any heating of the electrons are left out. Along the part of its path that lies no more than 1 Å outside the slab, Lindhard and Scharff's formula puts the projectile's loss to them at 7.3 eV (15% of its energy), which is only a rough guide for so slow an atom, and ignores the slab's gap, which should lessen it. The usual cells' sizes and frictions were tested with the learned potential NEP89 and a ZBL repulsion, on 780 impacts of Ar at 25 to 75 eV on 13 surfaces, against cells of about 800 to 1,500 atoms, which for the amorphous ones were wider but no deeper. The projectile's fate was the same in 97%, and the energy that it kept differed by a mean 0.4% of the impact's. Where either cell lost an atom off its top, both lost as many in about 70%. The counts of broken bonds differed by 28% of their mean. This sort of impact hasn't been checked against measurements.", "depths": "Depths count down from the host's top, which is the highest atom of its own elements in the slab at rest, outside any loose molecule, and are negative above that. Bonds are judged by distance.", "first_atoms_near_the_line_of_flight_in_r²SCAN": [{"atom": "F", "depth_Å": -0.64, "off_the_line_by_Å": 1.62, "bonded_to": "2 Hf", "its_shortest_bond_Å": 2.01, "Bader_charge_e": -0.71}, {"atom": "F", "depth_Å": -1.78, "off_the_line_by_Å": 1.93, "bonded_to": "1 Hf", "its_shortest_bond_Å": 1.88, "Bader_charge_e": -0.63}, {"atom": "O", "depth_Å": 0.09, "off_the_line_by_Å": 1.63, "bonded_to": "3 Hf", "its_shortest_bond_Å": 1.96, "Bader_charge_e": -1.25}, {"atom": "F", "depth_Å": -1.19, "off_the_line_by_Å": 0.23, "bonded_to": "1 Hf", "its_shortest_bond_Å": 1.89, "Bader_charge_e": -0.65}], "outcome_in_r²SCAN": "The Ar is reflected, and keeps 37.44 eV (74.9% of its energy). Nothing else leaves within 241 fs. No bond is left broken or new.", "the_trajectory_in_r²SCAN": {"fs": 241, "steps": 174, "the_projectile's_greatest_depth_Å": -2.3, "its_closest_approaches_Å": {"F": 1.64, "Hf": 2.84, "O": 2.44}, "what_came_clear": [{"what": "Ar", "through": "the top", "clear_after_fs": 114, "kinetic_energy_far_away_eV": 37.44, "degrees_from_the_normal": 68, "turned_by_degrees": 40, "cost_of_the_rest_of_its_way_when_taken_out_eV": 0.02}], "greatest_kinetic_energy_of_one_of_the_slab's_atoms_eV": {"O": {"in_the_trajectory": 1.47, "from_a_head-on_collision_of_two_free_atoms": 40.84}, "Hf": {"in_the_trajectory": 0.41, "from_a_head-on_collision_of_two_free_atoms": 29.89}, "F": {"in_the_trajectory": 6.75, "from_a_head-on_collision_of_two_free_atoms": 43.68}}, "where_the_energy_is_at_the_end_eV": {"the_motion_of_all_that_left": 37.44, "the_motion_of_all_that_stayed": 4.98, "potential_energy": 5.9, "taken_up_by_friction": 2.32, "lost_by_the_total's_error": -0.65}, "some_steps": {"columns": ["fs", "the projectile's depth, Å", "its kinetic energy, eV", "its nearest atom, Å", "the slab's kinetic energy, eV", "the potential energy, eV"], "rows": [[0.8, -3.94, 50.02, "F 3.27", 0.0, -0.02], [5.0, -3.77, 50.01, "F 3.04", 0.0, -0.01], [9.2, -3.6, 50.01, "F 2.93", 0.0, 0.0], [13.4, -3.44, 50.02, "F 2.97", 0.0, -0.02], [17.6, -3.27, 50.03, "F 3.03", 0.0, -0.02], [21.7, -3.1, 49.93, "F 2.64", 0.0, 0.08], [25.9, -2.94, 49.66, "F 2.39", 0.01, 0.35], [30.1, -2.78, 49.4, "F 2.31", 0.03, 0.58], [51.8, -2.31, 45.93, "F 2.34", 1.43, 2.7], [70.3, -2.38, 38.19, "F 1.64", 3.9, 8.03], [88.8, -3.13, 37.03, "F 2.40", 6.83, 6.26], [113.0, -4.34, 37.46, "F 3.59", 5.57, 7.09], [154.1, null, null, null, 6.01, 6.3], [237.7, null, null, null, 4.8, 6.15]]}}, "the_hardest_collision": {"about": "The step with the greatest force on the projectile, before anything had left. Its potential energy counts from the slab at rest and the projectile far away, and is a single point in each method on r²SCAN's structures.", "fs": 70.3, "depth_Å": -2.38, "nearest_atom": "F", "distance_Å": 1.64, "r²SCAN_force_eV_per_Å": 21.8, "the_projectile's_kinetic_energy_eV": 38.19, "potential_energy_eV": {"r²SCAN": 8.03, "r²SCAN+rVV10": 7.86, "PBEsol": 7.58, "RPBE": 8.48}, "the_methods'_spread": "0.90 eV, which is 2% of the impact's energy"}, "starting_structure": {"about": "36 atoms at and beneath the first contact, relaxed in r²SCAN. All places are in Cartesian Å, with x and y from the aim, and z from the host's top. The line of flight crosses x = y = 0 at z = 3.78.", "cell": [[11.87, 0.0, 0.0], [-4.945, 11.033, 0.0], [0.0, 0.0, 24.8]], "r²SCAN_gap_on_these_k-points_eV": 5.22, "atoms": ["F -6.62 -0.15 1.78", "F -1.01 -3.82 1.78", "F -3.76 0.47 1.19", "F -6.04 -4.79 0.96", "F -5.38 2.56 0.96", "F 0.22 -1.12 0.96", "F -3.46 -4.29 0.89", "F -2.80 3.07 0.89", "F -9.07 -0.61 0.89", "F -5.19 -1.84 0.64", "F -2.29 -2.15 0.33", "F -7.90 1.53 0.33", "Hf -6.95 -0.66 0.00", "Hf -1.35 -4.34 0.00", "O -7.78 -2.50 -0.09", "O -1.52 1.18 -0.09", "Hf -3.61 1.62 -0.29", "Hf -4.27 -5.73 -0.29", "Hf -1.10 -0.69 -0.48", "Hf -7.37 -4.37 -0.48", "F -5.64 0.92 -0.72", "F -0.04 -2.76 -0.73", "Hf -4.06 -2.20 -0.98", "F -5.37 -3.92 -1.09", "O -3.17 -0.35 -1.21", "O -2.91 -3.94 -1.43", "O -8.52 -0.26 -1.43", "O -5.81 -1.42 -1.71", "O -1.10 -1.10 -2.42", "O -3.90 1.61 -2.73", "O -3.77 -2.12 -3.07", "Hf -2.79 -0.16 -3.35", "Hf -3.27 -4.18 -3.55", "Hf -5.83 -1.66 -3.77", "O -6.93 0.13 -3.78", "O -4.54 -0.09 -4.59"]}, "run_times": ["r²SCAN relaxation in VASP (132 atoms): 1,731 s on 32 vCPUs (AMD EPYC).", "single points of a free atom or molecule in VASP, in several spin states (r²SCAN) (1 atoms): 32 s on 16 vCPUs (AMD EPYC).", "a leg of a r²SCAN trajectory in VASP, 3 runs (133 atoms): 3,521 to 7,271 s each on 32 vCPUs (AMD EPYC, Intel Xeon).", "single points in VASP (r²SCAN, r²SCAN+rVV10, PBEsol, RPBE), 2 runs (132 to 133 atoms): 383 to 739 s each on 32 vCPUs (AMD EPYC, Intel Xeon).", "single points of a free atom or molecule in VASP, in several spin states (r²SCAN, r²SCAN+rVV10, PBEsol, RPBE) (1 atoms): 54 s on 16 vCPUs (AMD EPYC).", "r²SCAN relaxation in VASP, after an impact (132 atoms): 2,361 s on 32 vCPUs (Intel Xeon).", "r²SCAN single point in VASP, with Bader's charges by critic2 (132 atoms): 262 s on 32 vCPUs (AMD EPYC)."]}